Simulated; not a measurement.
{"material": "P6₃mc MgTe(11-20) on P4₂/nmc ZrO₂(001)", "family": "junctions of semiconductors and insulators", "design": {"substrate": "ZrO2 P4_2/nmc", "film": "MgTe", "fit": 1}, "method": "One abrupt interface between two stoichiometric slabs in vacuum, at 0 K, with the film strained to the substrate. Indices are on the axes of each space group's standard setting. Each crystal was relaxed beforehand in r²SCAN+rVV10 in VASP. The learned potential PET-MAD ranked its faces and endings, and with D3 chose the arrangement, and but for magnetic metals and some other magnets set the film's thinning and inner displacements and each slab's far face, which DFT holds as they are. r²SCAN+rVV10 in our DFT code (PAW, 480 eV, dipole correction) relaxed up to 6 Å on each side of the interface, and the same atoms of each slab alone, for up to three pairs of endings. The values are those of the pair with the highest work of separation less the cost of its two cuts, which is the potential's less what the bare slabs gain in DFT. Band edges are those of the unstrained bulk crystals in HSE06, plus any spin–orbit shift from r²SCAN in VASP, lined up by the atoms' potentials in each slab's middle, and followed to the interface along any field there.", "check_against_measurements": {"summary": "The valence offsets were compared with published measurements on 103 pairs, whatever face was measured, and the conduction offsets on 40, many of them derived from measured gaps. They were 0.91 and 0.93 eV off (root mean square). Half of the valence offsets were within 0.38 eV, but 19 missed by over 1 eV, and the worst by 3.9 eV. Sorted afterwards, those with a face that is said to be made neutral by a partly filled plane, or with a warning of a field, did no better than predicting no change, and those with a gap of over 6 eV were about 1.2 eV off. The work and the dipole are unchecked. About a fifth of the library was added after this comparison: most of its magnets, ordered alloys and semimetals, every crystal of over 24 atoms, and those with Pr, Nd or a noble gas.", "properties": {"valence offset": {"bar": "missed, with a mean error in a change of 0.92 eV, against a bar of 0.35 and 1.76 for predicting no change", "least_change_taken_as_resolved": "0.95 eV"}, "conduction offset": {"bar": "missed, with a mean error in a change of 0.70 eV, against a bar of 0.35 and 1.42 for predicting no change", "least_change_taken_as_resolved": "0.95 eV"}}}, "warnings": ["Nothing tests how far the two crystals would react in time, or whether this interface could be grown. Other faces, endings or oxygen contents can give very different values."], "caution": "Some of these results are doubtful; see the notes after them.", "substrate": {"formula": "ZrO2", "space_group": "P4_2/nmc", "lattice_lengths_A": [3.596, 3.596, 5.201], "face": "(001)", "cells_in_the_ending": 1, "outer_planes_before_relaxing": "O, Zr at 1.0 Å, O at 2.1 Å, O at 2.6 Å", "on_the_relaxed_bare_face": "each element's outermost atom lies at a depth of 0.0 Å for O and 0.9 Å for Zr", "hse06_gap_eV": 5.69, "r2scan_rvv10_gap_without_spin_orbit_coupling_eV": 4.58, "spin_orbit_coupling_included": true, "bare_ionisation_energy_eV": 8.89, "bare_electron_affinity_eV": 3.2}, "film": {"formula": "MgTe", "space_group": "P6_3mc", "lattice_lengths_A": [4.554, 4.554, 7.436], "face": "(11-20)", "cells_in_the_ending": 1, "outer_planes_before_relaxing": "Mg₂Te₂, Mg₂Te₂ at 2.3 Å", "on_the_relaxed_bare_face": "each element's outermost atom lies at a depth of 0.0 Å for Te and 0.7 Å for Mg", "note": "The lattice lengths are the unstrained crystal's, and the bare levels the strained film's.", "hse06_gap_eV": 3.11, "r2scan_rvv10_gap_without_spin_orbit_coupling_eV": 3.15, "spin_orbit_coupling_included": true, "bare_ionisation_energy_eV": 6.18, "bare_electron_affinity_eV": 3.07}, "fit": "2 cells of MgTe(11-20) on 9 of ZrO₂(001), with [1-10-1] along [100], in 116.4 Å² and 253 atoms; the film is strained by +2.6% and −3.3% in the plane and +0.6% along its normal", "values": {"valence_offset_eV": 3.01, "conduction_offset_eV": 0.43, "work_of_separation_J_per_m2": 0.8, "shortest_distance_across_A": 1.95, "interface_dipole_eV": 0.3, "alignment": "staggered (type II), with the lower conduction edge in ZrO₂ and the higher valence edge in MgTe"}, "standard_errors": {}, "definitions": {"valence_offset_eV": "The film's valence edge less the substrate's.", "conduction_offset_eV": "The film's conduction edge less the substrate's.", "work_of_separation_J_per_m2": "The energy to part the interface into two relaxed slabs, with the film still strained.", "shortest_distance_across_A": "The shortest distance between an atom of the substrate and one of the film.", "interface_dipole_eV": "How far joining raises the film's levels against the substrate's, from where a common vacuum level puts them."}, "search": ["the learned potential PET-MAD, with D3's dispersion, relaxed 32 placings, and has a work of separation of 0.86 J/m² for this one", "ZrO₂ ends, before relaxing and in one cell of its face, in O, Zr at 1.0 Å, O at 2.1 Å, O at 2.6 Å", "MgTe ends, before relaxing and in one cell of its face, in Mg₂Te₂, Mg₂Te₂ at 2.3 Å"], "other_endings": [], "bonding": "shortest distance across 1.95 Å (Mg–O, the film's atom first); contacts within 1.17 times their covalent radii and 0.7 Å of both atoms' shortest: Mg–O 6.0 per nm² at 1.95–2.06 Å, Te–Zr 6.0 per nm² at 3.00–3.46 Å", "structure": {"cell_A": [[10.788, 0.0, 0.0], [0.0, 10.788, 0.0], [0.0, 0.0, 50.4]], "symbols": "O Zr O O Zr O O Zr O O Zr O O Zr O O Zr O O Zr O O Zr O O Zr O O Zr O O Zr O O Zr O O Zr O O Zr O O Zr O O Zr O O Zr O O Zr O O Zr O O Zr O O Zr O O Zr O O Zr O O Zr O O Zr O O Zr O O Zr O O Zr O O Zr O O Zr O O Zr O O Zr O O Zr O O Zr O O Zr O O Zr O O Zr O O Zr O O Zr O O Zr O O Zr O O Zr O O Zr O O Zr O O Zr O O Zr O O Zr O O Zr O O Zr O O Zr O O Zr O O Zr O O Zr O O Zr O O Zr O O Zr O O Zr O O Zr O O Zr O O Zr O O Zr O O Zr O O Zr O Mg Mg Te Te Mg Mg Te Te Mg Mg Te Te Mg Mg Te Te Mg Mg Te Te Mg Mg Te Te Mg Mg Te Te Mg Mg Te Te Mg Mg Te Te Mg Mg Te Te Mg Mg Te Te Mg Mg Te Te Mg Mg Te Te Mg Mg Te Te Mg Mg Te Te Mg Mg Te Te", "substrate_atoms": 189, "positions_from_the_learned_potential_A": [[1.78, 0.01, 7.49], [1.78, 1.8, 8.43], [10.77, 1.81, 9.37], [1.78, 0.01, 10.1], [10.77, 0.0, 11.07], [10.78, 1.8, 12.08], [1.8, 0.0, 12.68], [1.8, 1.8, 13.69], [0.0, 1.8, 14.73], [1.8, 0.0, 15.25], [0.0, 0.0, 16.29], [0.0, 1.8, 17.33], [1.8, 0.0, 17.85], [1.8, 1.8, 18.89], [0.02, 1.77, 19.93], [1.87, 10.76, 20.48], [0.06, 10.78, 21.43], [10.62, 1.74, 22.51], [1.78, 0.09, 23.08], [1.45, 1.86, 23.99], [10.67, 2.0, 25.1], [1.78, 3.6, 7.49], [1.78, 5.4, 8.43], [10.77, 5.4, 9.37], [1.78, 3.6, 10.1], [10.77, 3.6, 11.07], [10.78, 5.4, 12.08], [1.8, 3.6, 12.68], [1.8, 5.39, 13.69], [0.0, 5.39, 14.73], [1.8, 3.6, 15.25], [0.0, 3.6, 16.29], [0.0, 5.39, 17.33], [1.8, 3.6, 17.85], [1.8, 5.39, 18.89], [10.77, 5.3, 19.9], [1.79, 3.59, 20.49], [10.74, 3.65, 21.45], [10.54, 5.5, 22.42], [1.48, 3.61, 23.06], [1.34, 5.4, 23.99], [10.53, 5.1, 25.02], [1.78, 7.2, 7.49], [1.78, 9.0, 8.43], [10.77, 9.0, 9.37], [1.78, 7.2, 10.1], [10.77, 7.19, 11.07], [10.78, 8.99, 12.08], [1.8, 7.19, 12.68], [1.8, 8.99, 13.69], [0.0, 8.99, 14.73], [1.8, 7.19, 15.25], [0.0, 7.19, 16.29], [0.0, 8.99, 17.33], [1.8, 7.19, 17.85], [1.8, 8.99, 18.89], [0.01, 9.03, 19.96], [1.74, 7.16, 20.54], [10.76, 7.34, 21.54], [10.65, 9.11, 22.58], [1.56, 7.27, 23.21], [1.93, 9.06, 24.02], [0.3, 9.32, 25.18], [5.38, 0.01, 7.49], [5.38, 1.8, 8.43], [3.58, 1.81, 9.37], [5.38, 0.01, 10.1], [3.58, 0.0, 11.07], [3.59, 1.8, 12.08], [5.39, 0.0, 12.68], [5.39, 1.8, 13.69], [3.6, 1.8, 14.73], [5.39, 0.0, 15.25], [3.6, 0.0, 16.29], [3.6, 1.8, 17.33], [5.39, 0.0, 17.85], [5.39, 1.8, 18.89], [3.6, 1.81, 20.02], [5.34, 10.77, 20.57], [3.61, 0.19, 21.63], [3.51, 2.0, 22.72], [5.13, 0.12, 23.38], [5.43, 2.06, 24.06], [4.82, 3.46, 25.49], [5.38, 3.6, 7.49], [5.38, 5.4, 8.43], [3.58, 5.4, 9.37], [5.38, 3.6, 10.1], [3.58, 3.6, 11.07], [3.59, 5.4, 12.08], [5.39, 3.6, 12.68], [5.39, 5.39, 13.69], [3.6, 5.39, 14.73], [5.39, 3.6, 15.25], [3.6, 3.6, 16.29], [3.6, 5.39, 17.33], [5.39, 3.6, 17.85], [5.39, 5.39, 18.89], [3.59, 5.41, 19.96], [5.39, 3.59, 20.43], [3.62, 3.68, 21.45], [3.37, 5.4, 22.56], [5.37, 3.81, 22.95], [4.87, 5.33, 24.29], [2.91, 5.2, 25.16], [5.38, 7.2, 7.49], [5.38, 9.0, 8.43], [3.58, 9.0, 9.37], [5.38, 7.2, 10.1], [3.58, 7.19, 11.07], [3.59, 8.99, 12.08], [5.39, 7.19, 12.68], [5.39, 8.99, 13.69], [3.6, 8.99, 14.73], [5.39, 7.19, 15.25], [3.6, 7.19, 16.29], [3.6, 8.99, 17.33], [5.39, 7.19, 17.85], [5.39, 8.99, 18.89], [3.6, 8.81, 19.88], [5.42, 7.14, 20.52], [3.62, 7.21, 21.47], [3.52, 9.03, 22.44], [5.18, 7.09, 23.25], [5.31, 8.98, 24.06], [3.55, 8.89, 25.09], [8.97, 0.01, 7.49], [8.97, 1.8, 8.43], [7.18, 1.81, 9.37], [8.97, 0.01, 10.1], [7.17, 0.0, 11.07], [7.19, 1.8, 12.08], [8.99, 0.0, 12.68], [8.99, 1.8, 13.69], [7.19, 1.8, 14.73], [8.99, 0.0, 15.25], [7.19, 0.0, 16.29], [7.19, 1.8, 17.33], [8.99, 0.0, 17.85], [8.99, 1.8, 18.89], [7.18, 1.71, 19.93], [8.99, 10.78, 20.57], [7.19, 0.04, 21.53], [7.0, 1.84, 22.55], [8.67, 10.75, 23.38], [8.87, 1.82, 24.19], [7.13, 2.26, 25.17], [8.97, 3.6, 7.49], [8.97, 5.4, 8.43], [7.18, 5.4, 9.37], [8.97, 3.6, 10.1], [7.17, 3.6, 11.07], [7.19, 5.4, 12.08], [8.99, 3.6, 12.68], [8.99, 5.39, 13.69], [7.19, 5.39, 14.73], [8.99, 3.6, 15.25], [7.19, 3.6, 16.29], [7.19, 5.39, 17.33], [8.99, 3.6, 17.85], [8.99, 5.39, 18.89], [7.2, 5.36, 19.9], [8.95, 3.51, 20.48], [7.18, 3.7, 21.51], [7.42, 5.5, 22.38], [8.86, 3.59, 23.18], [8.73, 5.48, 24.11], [6.91, 5.15, 24.91], [8.97, 7.2, 7.49], [8.97, 9.0, 8.43], [7.18, 9.0, 9.37], [8.97, 7.2, 10.1], [7.17, 7.19, 11.07], [7.19, 8.99, 12.08], [8.99, 7.19, 12.68], [8.99, 8.99, 13.69], [7.19, 8.99, 14.73], [8.99, 7.19, 15.25], [7.19, 7.19, 16.29], [7.19, 8.99, 17.33], [8.99, 7.19, 17.85], [8.99, 8.99, 18.89], [7.2, 9.02, 19.93], [8.99, 7.25, 20.5], [7.21, 7.29, 21.5], [6.79, 9.04, 22.45], [8.84, 7.42, 23.32], [9.1, 9.07, 24.45], [6.99, 9.07, 25.15], [3.94, 8.21, 42.2], [5.47, 1.29, 42.2], [0.79, 4.18, 42.91], [6.83, 3.54, 42.91], [6.68, 4.9, 40.51], [2.16, 4.02, 40.52], [3.33, 1.49, 40.44], [4.14, 6.07, 40.44], [4.01, 7.63, 38.15], [4.91, 1.35, 38.15], [0.63, 4.21, 38.15], [6.87, 3.36, 38.15], [6.71, 4.94, 35.86], [2.21, 4.05, 35.86], [3.32, 1.51, 35.86], [4.17, 6.05, 35.86], [4.01, 7.63, 33.57], [4.91, 1.35, 33.57], [0.63, 4.21, 33.57], [6.87, 3.36, 33.57], [6.69, 4.92, 31.21], [2.13, 4.02, 31.21], [3.31, 1.53, 31.29], [4.13, 5.96, 31.4], [3.88, 7.63, 29.2], [4.8, 1.31, 28.94], [0.94, 4.07, 28.7], [6.89, 3.19, 29.01], [6.6, 3.84, 26.33], [3.27, 4.08, 26.7], [3.0, 1.15, 26.49], [5.09, 6.33, 27.19], [9.34, 2.82, 42.2], [0.07, 6.69, 42.2], [6.19, 9.57, 42.91], [1.44, 8.93, 42.91], [1.29, 10.29, 40.51], [7.55, 9.42, 40.52], [8.72, 6.88, 40.44], [9.54, 0.67, 40.44], [9.41, 2.24, 38.15], [10.3, 6.74, 38.15], [6.02, 9.6, 38.15], [1.48, 8.75, 38.15], [1.32, 10.33, 35.86], [7.6, 9.44, 35.86], [8.72, 6.9, 35.86], [9.57, 0.66, 35.86], [9.41, 2.24, 33.57], [10.3, 6.74, 33.57], [6.02, 9.6, 33.57], [1.48, 8.75, 33.57], [1.31, 10.37, 31.32], [7.69, 9.42, 31.31], [8.76, 6.83, 31.24], [9.59, 0.71, 31.29], [9.53, 2.21, 28.89], [10.48, 6.54, 28.99], [5.77, 9.63, 29.36], [1.39, 8.73, 29.12], [0.62, 10.17, 26.92], [6.99, 8.72, 27.08], [9.02, 7.0, 26.77], [8.86, 0.26, 27.05]], "relaxed_positions_A": [[1.78, 0.01, 7.49], [1.78, 1.8, 8.43], [10.77, 1.81, 9.37], [1.78, 0.01, 10.1], [10.77, 0.0, 11.07], [10.78, 1.8, 12.08], [1.8, 0.0, 12.68], [1.8, 1.8, 13.69], [0.0, 1.8, 14.73], [1.8, 0.0, 15.25], [0.0, 0.0, 16.29], [0.0, 1.8, 17.33], [1.8, 0.0, 17.85], [1.8, 1.8, 18.89], [0.01, 1.77, 19.91], [1.86, 10.78, 20.47], [0.05, 10.78, 21.44], [10.66, 1.74, 22.48], [1.82, 0.08, 23.06], [1.5, 1.85, 23.99], [10.71, 1.98, 25.06], [1.78, 3.6, 7.49], [1.78, 5.4, 8.43], [10.77, 5.4, 9.37], [1.78, 3.6, 10.1], [10.77, 3.6, 11.07], [10.78, 5.4, 12.08], [1.8, 3.6, 12.68], [1.8, 5.39, 13.69], [0.0, 5.39, 14.73], [1.8, 3.6, 15.25], [0.0, 3.6, 16.29], [0.0, 5.39, 17.33], [1.8, 3.6, 17.85], [1.8, 5.39, 18.89], [10.77, 5.34, 19.89], [1.78, 3.6, 20.47], [10.73, 3.63, 21.47], [10.57, 5.48, 22.41], [1.54, 3.6, 23.04], [1.36, 5.38, 24.01], [10.55, 4.98, 24.98], [1.78, 7.2, 7.49], [1.78, 9.0, 8.43], [10.77, 9.0, 9.37], [1.78, 7.2, 10.1], [10.77, 7.19, 11.07], [10.78, 8.99, 12.08], [1.8, 7.19, 12.68], [1.8, 8.99, 13.69], [0.0, 8.99, 14.73], [1.8, 7.19, 15.25], [0.0, 7.19, 16.29], [0.0, 8.99, 17.33], [1.8, 7.19, 17.85], [1.8, 8.99, 18.89], [0.01, 9.03, 19.94], [1.76, 7.18, 20.52], [10.77, 7.32, 21.53], [10.7, 9.1, 22.56], [1.59, 7.25, 23.2], [1.93, 9.05, 24.02], [0.32, 9.34, 25.18], [5.38, 0.01, 7.49], [5.38, 1.8, 8.43], [3.58, 1.81, 9.37], [5.38, 0.01, 10.1], [3.58, 0.0, 11.07], [3.59, 1.8, 12.08], [5.39, 0.0, 12.68], [5.39, 1.8, 13.69], [3.6, 1.8, 14.73], [5.39, 0.0, 15.25], [3.6, 0.0, 16.29], [3.6, 1.8, 17.33], [5.39, 0.0, 17.85], [5.39, 1.8, 18.89], [3.6, 1.81, 19.98], [5.35, 10.79, 20.54], [3.62, 0.16, 21.61], [3.55, 1.97, 22.67], [5.18, 0.11, 23.35], [5.45, 2.06, 24.07], [4.87, 3.48, 25.49], [5.38, 3.6, 7.49], [5.38, 5.4, 8.43], [3.58, 5.4, 9.37], [5.38, 3.6, 10.1], [3.58, 3.6, 11.07], [3.59, 5.4, 12.08], [5.39, 3.6, 12.68], [5.39, 5.39, 13.69], [3.6, 5.39, 14.73], [5.39, 3.6, 15.25], [3.6, 3.6, 16.29], [3.6, 5.39, 17.33], [5.39, 3.6, 17.85], [5.39, 5.39, 18.89], [3.59, 5.42, 19.94], [5.39, 3.61, 20.42], [3.62, 3.67, 21.46], [3.4, 5.4, 22.55], [5.39, 3.79, 22.94], [4.9, 5.32, 24.3], [2.94, 5.16, 25.16], [5.38, 7.2, 7.49], [5.38, 9.0, 8.43], [3.58, 9.0, 9.37], [5.38, 7.2, 10.1], [3.58, 7.19, 11.07], [3.59, 8.99, 12.08], [5.39, 7.19, 12.68], [5.39, 8.99, 13.69], [3.6, 8.99, 14.73], [5.39, 7.19, 15.25], [3.6, 7.19, 16.29], [3.6, 8.99, 17.33], [5.39, 7.19, 17.85], [5.39, 8.99, 18.89], [3.6, 8.87, 19.87], [5.41, 7.15, 20.5], [3.62, 7.19, 21.48], [3.55, 9.02, 22.43], [5.24, 7.08, 23.22], [5.33, 8.97, 24.07], [3.57, 8.91, 25.07], [8.97, 0.01, 7.49], [8.97, 1.8, 8.43], [7.18, 1.81, 9.37], [8.97, 0.01, 10.1], [7.17, 0.0, 11.07], [7.19, 1.8, 12.08], [8.99, 0.0, 12.68], [8.99, 1.8, 13.69], [7.19, 1.8, 14.73], [8.99, 0.0, 15.25], [7.19, 0.0, 16.29], [7.19, 1.8, 17.33], [8.99, 0.0, 17.85], [8.99, 1.8, 18.89], [7.18, 1.74, 19.92], [8.98, 10.78, 20.55], [7.18, 0.02, 21.54], [7.03, 1.83, 22.54], [8.73, 10.74, 23.36], [8.91, 1.8, 24.19], [7.16, 2.27, 25.14], [8.97, 3.6, 7.49], [8.97, 5.4, 8.43], [7.18, 5.4, 9.37], [8.97, 3.6, 10.1], [7.17, 3.6, 11.07], [7.19, 5.4, 12.08], [8.99, 3.6, 12.68], [8.99, 5.39, 13.69], [7.19, 5.39, 14.73], [8.99, 3.6, 15.25], [7.19, 3.6, 16.29], [7.19, 5.39, 17.33], [8.99, 3.6, 17.85], [8.99, 5.39, 18.89], [7.19, 5.38, 19.88], [8.96, 3.55, 20.45], [7.19, 3.68, 21.52], [7.44, 5.49, 22.36], [8.9, 3.57, 23.14], [8.76, 5.48, 24.09], [6.96, 5.12, 24.88], [8.97, 7.2, 7.49], [8.97, 9.0, 8.43], [7.18, 9.0, 9.37], [8.97, 7.2, 10.1], [7.17, 7.19, 11.07], [7.19, 8.99, 12.08], [8.99, 7.19, 12.68], [8.99, 8.99, 13.69], [7.19, 8.99, 14.73], [8.99, 7.19, 15.25], [7.19, 7.19, 16.29], [7.19, 8.99, 17.33], [8.99, 7.19, 17.85], [8.99, 8.99, 18.89], [7.19, 9.02, 19.91], [8.99, 7.26, 20.49], [7.2, 7.28, 21.51], [6.81, 9.03, 22.43], [8.87, 7.42, 23.29], [9.11, 9.05, 24.47], [7.03, 9.06, 25.13], [3.95, 8.19, 42.23], [5.47, 1.28, 42.23], [0.8, 4.16, 42.95], [6.84, 3.52, 42.95], [6.69, 4.88, 40.55], [2.17, 4.01, 40.55], [3.33, 1.47, 40.48], [4.15, 6.05, 40.48], [4.02, 7.62, 38.19], [4.91, 1.33, 38.19], [0.63, 4.19, 38.19], [6.88, 3.34, 38.19], [6.72, 4.92, 35.9], [2.22, 4.03, 35.9], [3.33, 1.49, 35.9], [4.18, 6.04, 35.9], [4.02, 7.62, 33.61], [4.91, 1.33, 33.61], [0.63, 4.19, 33.61], [6.88, 3.34, 33.61], [6.68, 4.92, 31.28], [2.11, 4.01, 31.24], [3.31, 1.52, 31.32], [4.12, 5.96, 31.39], [3.93, 7.65, 29.22], [4.83, 1.31, 29.02], [0.94, 4.06, 28.69], [6.88, 3.24, 29.03], [6.66, 3.85, 26.35], [3.33, 4.08, 26.73], [3.09, 1.13, 26.43], [5.1, 6.43, 27.11], [9.34, 2.8, 42.23], [0.08, 6.67, 42.23], [6.19, 9.55, 42.95], [1.44, 8.91, 42.95], [1.29, 10.27, 40.55], [7.56, 9.4, 40.55], [8.73, 6.86, 40.48], [9.54, 0.65, 40.48], [9.41, 2.22, 38.19], [10.31, 6.73, 38.19], [6.03, 9.58, 38.19], [1.48, 8.73, 38.19], [1.32, 10.31, 35.9], [7.61, 9.42, 35.9], [8.72, 6.89, 35.9], [9.57, 0.64, 35.9], [9.41, 2.22, 33.61], [10.31, 6.73, 33.61], [6.03, 9.58, 33.61], [1.48, 8.73, 33.61], [1.32, 10.34, 31.36], [7.71, 9.41, 31.38], [8.77, 6.82, 31.25], [9.6, 0.71, 31.29], [9.52, 2.22, 28.93], [10.5, 6.55, 29.04], [5.85, 9.62, 29.36], [1.43, 8.74, 29.11], [0.64, 10.21, 26.92], [7.04, 8.67, 27.08], [9.12, 6.99, 26.73], [8.86, 0.31, 27.01]], "largest_force_eV_per_A": 0.032}, "notes_on_the_results": {"warnings": ["The joined cell has rearranged, moving an atom of O in ZrO₂ by 2.1 Å, and another search could end elsewhere."]}, "run_times": ["structure search with the learned potential PET-MAD and D3 (253 atoms): 766 s on 16 vCPUs (Intel Xeon).", "r²SCAN+rVV10 potentials and edges of a bulk crystal in our DFT code, 2 runs (4 to 6 atoms): 4 to 13 s each on 16 vCPUs (AMD EPYC).", "HSE06 band edges of a bulk crystal in our DFT code, 2 runs (4 to 6 atoms): 6 to 11 s each on 16 vCPUs (AMD EPYC).", "r²SCAN+rVV10 relaxation of a slab in our DFT code, 3 runs (64 to 253 atoms): 39 to 2,688 s each on 16 vCPUs (AMD EPYC, Intel Xeon).", "r²SCAN+rVV10 single point of a slab in our DFT code, 3 runs (64 to 253 atoms): 49 to 300 s each on 16 vCPUs (AMD EPYC, Intel Xeon)."]}